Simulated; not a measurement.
{"property": "segregation of a dopant, solute or vacancy to a planar fault", "host": "SiC", "host_structure": "4H", "fault": "quadruple Shockley stacking fault (4,4) on (0 0 0 1)", "guest": "S on a site of Si, neutral", "series": ["Guests on sites of Si at the quadruple Shockley stacking fault (4,4) on (0 0 0 1) in 4H-SiC"], "definition": "A segregation energy is that of the cell with the guest at a site, less that with it at the reference, 13.5 Å from the fault's middle. A negative one means that the fault binds the guest. The fault's numbers are Zhdanov's, counted towards the Si face. The record is for this charge alone, which needn't be the stable one. The perfect crystal has two unlike sites, and the reference is the lower, which is cubic. Far from the fault the hexagonal one lies 0.024 eV higher in r²SCAN, and that much of such a site's energy isn't the fault's doing.", "method": "r²SCAN in VASP 6.6.1, with plane waves and PAW, in a fixed periodic cell of 288 sites, in which the faults lie 30 Å apart and the guest 10.7 Å from its images. The learned potential PET-MAD, which knows no charge, relaxed 24 starts, with the guest or its neighbours pushed off each site. r²SCAN relaxed every atom, from each ideal site, and from six pushes of the guest or a neighbour, shaken and without symmetry. It took the PAW files C, Si and S, and our own optimiser moved the atoms. Any Bader charges are critic2's, on VASP's grid, and any moments are within the PAW spheres. The plane waves had a cutoff of 500 eV, with Gaussian smearing of 0.01 eV, and energies are taken to zero width. The k-mesh was 2×2×1, shifted off Γ. Each final structure was run with and without spin, unless it had closed shells and a gap of over 0.4 eV, and the lower state kept. HSE06 and PBEsol repeated the main sites as single points on r²SCAN's structures, at 500 and 500 eV. The structures were scaled by 1.001 for PBEsol, which brings the pure host to that functional's own volume. HSE06 began from r²SCAN's spin, at the one k-point (¼, ¼, ¼) and with a coarser grid for the orbitals, and its energies add r²SCAN's change from those to its own mesh and grid. There is no spin–orbit coupling, and no vibration or temperature. Neighbours are listed out to 2.30 Å, or to 1.22 times the nearest one's distance if that is more. The clean fault's and the perfect crystal's values are from smaller cells, with their own meshes and cutoffs.", "known_errors": "No segregation energy has been checked against a measurement. Wider or longer cells moved ten guests' energies by 0.003 eV (3%) on average, and at most by 0.019. A search with about three times the starts, and harder shakes, changed one of 32 cases drawn at random by over 0.01 eV: an interstitial H, by 0.08. None of those guests had a lone pair. Any checks and tests that are quoted were made in another program, our DFT code, on like cells. On 33 cases in semiconductors, the two programs' segregation energies differed on average by 0.005 eV (2%) in r²SCAN and 0.004 (2%) in HSE06, and at most by 0.04 of 1.5 eV.", "doubts": ["Some of these results are doubtful; see the notes after them."], "agreement": "The methods disagree on the sign. They span 0.028, or 255% of their mean size.", "lowest_site_near_the_fault": {"height_ang": -3.46}, "sites": [{"height_ang": -0.95, "r2SCAN": {"without_the_guest": {"stacking": "hexagonal", "neighbours_ang": "3 C at 1.885, 1 C at 1.893"}, "neighbours_ang": "1 C at 1.787, 2 C at 1.800", "move_off_the_site_ang": 0.59, "bader_charge_e": 0.1, "gap_on_a_mesh_that_misses_the_band_edges_eV": 1.14}}, {"height_ang": 1.57, "r2SCAN": {"without_the_guest": {"stacking": "cubic", "neighbours_ang": "4 C at 1.884"}, "neighbours_ang": "3 C at 1.803", "move_off_the_site_ang": 0.26, "bader_charge_e": 0.3, "gap_on_a_mesh_that_misses_the_band_edges_eV": 0.65}}, {"height_ang": -3.46, "r2SCAN": {"without_the_guest": {"stacking": "cubic", "neighbours_ang": "4 C at 1.884"}, "neighbours_ang": "3 C at 1.801", "move_off_the_site_ang": 0.54, "bader_charge_e": 0.1, "gap_on_a_mesh_that_misses_the_band_edges_eV": 1.19}}, {"height_ang": 4.09, "r2SCAN": {"without_the_guest": {"stacking": "cubic", "neighbours_ang": "3 C at 1.883, 1 C at 1.888"}, "neighbours_ang": "3 C at 1.800", "move_off_the_site_ang": 0.54, "bader_charge_e": 0.1, "gap_on_a_mesh_that_misses_the_band_edges_eV": 1.16}}, {"height_ang": -13.53, "role": "the reference", "stands_at_eV": 0.0, "r2SCAN": {"without_the_guest": {"stacking": "cubic", "neighbours_ang": "4 C at 1.884"}, "neighbours_ang": "3 C at 1.805", "move_off_the_site_ang": 0.25, "bader_charge_e": 0.3, "gap_on_a_mesh_that_misses_the_band_edges_eV": 0.66}}, {"height_ang": 14.15, "r2SCAN": {"without_the_guest": {"stacking": "hexagonal", "neighbours_ang": "3 C at 1.885, 1 C at 1.892"}, "neighbours_ang": "1 C at 1.786, 2 C at 1.801", "move_off_the_site_ang": 0.6, "bader_charge_e": 0.1, "gap_on_a_mesh_that_misses_the_band_edges_eV": 1.22}}], "relaxation_volume_at_the_reference_from_the_cell's_pressure_r2SCAN_ang3": 3.9, "clean_fault_r2SCAN": {"energy_mJ_per_m2": -4.2, "expansion_along_the_normal_ang": -0.015, "volume_for_each_site_ang3": 10.31}, "perfect_crystal_r2SCAN": {"space_group": "P6_3mc (186)", "unstrained_cell_to_which_the_indices_refer": {"a_ang": 3.076, "b_ang": 3.076, "c_ang": 10.071, "alpha": 90.0, "beta": 90.0, "gamma": 120.0}, "bulk_modulus_at_fixed_shape_and_sites_GPa": 228, "unstrained_gap_on_its_own_denser_mesh_eV": 2.61}, "structures_r2SCAN": {"about": "The atoms are those nearest the guest, in Å from it, with z along the fault's normal.", "cell_ang": [[9.228, -5.328, 0.0], [0.0, 10.655, 0.0], [0.0, 0.0, 30.199]], "at_a_height_of_-0.95_ang": ["S 0.000 0.000 0.000", "C 0.430 -0.249 1.716", "C 0.454 1.537 -0.818", "C -1.104 -1.162 -0.818", "C 2.126 -1.228 -0.857", "Si -2.637 -0.253 -0.173", "Si -1.099 2.410 -0.173", "Si -1.116 -1.170 2.360", "Si 0.455 1.551 2.360", "C -2.611 1.507 -0.826", "Si 2.048 2.369 -0.177", "Si -1.027 -2.958 -0.177", "Si -1.023 -1.172 -2.728", "Si 0.504 1.472 -2.728", "C -2.625 -0.273 1.715", "C -1.076 2.409 1.715", "Si 2.032 -1.174 2.276"], "at_the_reference": ["S 0.000 0.000 0.000", "C -0.137 -1.668 -0.674", "C 1.376 0.952 -0.674", "C -0.119 0.069 1.801", "C -2.072 1.197 -0.862", "Si 2.931 0.092 -0.072", "Si 1.386 -2.584 -0.071", "Si 1.405 -0.810 2.455", "Si -1.748 -0.780 2.404", "Si -0.198 1.905 2.404", "Si 1.304 2.788 -0.086", "Si -1.763 -2.523 -0.085", "Si -0.209 -1.631 -2.619", "Si 1.308 0.996 -2.618", "C -0.235 0.136 -3.220", "Si -3.319 0.160 -0.131", "Si -1.798 2.795 -0.131", "Si -1.823 1.053 -2.608", "C 2.883 -1.665 -0.713", "C 2.906 0.106 1.807", "C 1.361 -2.569 1.807"]}, "notes_on_the_results": {"doubts": ["The lowest form found isn't the same at every site, so a lower one may have been missed at some.", "The guest or a neighbour lies off its site at the reference, and some sites have another form or direction, which feels its images differently. In five such cases, our DFT code's r²SCAN energies in a cell with twice the sites differed by 0.01 to 0.04 eV (2 to 28%) at the main site, and by up to 0.09 eV at others."]}, "run_times": ["r²SCAN relaxation of the perfect crystal, in VASP (8 atoms): 614 s on 16 vCPUs (AMD EPYC).", "r²SCAN relaxation of a fault, with single points of it and of the perfect crystal, in VASP (24 atoms): 314 s on 32 vCPUs (AMD EPYC).", "a search of a guest's sites and forms on the learned potential PET-MAD (288 atoms): 169 s on 16 vCPUs (AMD EPYC).", "r²SCAN runs of the wide cell without a guest, in VASP, 2 runs (288 atoms): 867 to 7,071 s each on 32 vCPUs (AMD EPYC).", "r²SCAN relaxation and single point of a guest at one site, in VASP, 42 runs (288 atoms): 3,368 to 18,927 s each on 32 vCPUs (AMD EPYC, Intel Xeon).", "HSE06 single points on r²SCAN's structures, in VASP, 4 runs (288 atoms): 2,475 to 2,981 s each on 32 vCPUs (AMD EPYC).", "PBEsol search for the perfect crystal's volume, in VASP (8 atoms): 41 s on 16 vCPUs (AMD EPYC).", "PBEsol single points on r²SCAN's structures, in VASP, 4 runs (288 atoms): 435 to 623 s each on 32 vCPUs (AMD EPYC)."]}